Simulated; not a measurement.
{"formula": "BaCmF5", "space_group": "C2/c", "property": "orbital make-up of the electronic states", "method": {"name": "r²SCAN, with Löwdin's projections of the states", "program": "our DFT code", "known_error": "In our tests on 61 crystals, our DFT code and VASP agreed within 0.05 eV on a centre and 1 point on a share nine times in ten, but another choice of orbitals often changes a share by 10 to 60% of itself, and typically moves a centre by 0.1 eV, or by 0.3 for an early metal's d and 0.7 for a metal's p."}, "notes": ["Our DFT code projects the states on free atoms' orbitals, made orthogonal by Löwdin's method, and our own script averages over energy, so counts and shares are approximate.", "A shell's centre is the mean energy of the middle 80% of its filled states, over all its element's atoms, and its marks are the means around their 10% and 90% points. Its count includes its share of the bonds, so a formally empty shell has one too.", "What a shell has below the lowest energy that is counted, as in the 2s bands of N, O and F, is left out, so its count can be short.", "Energies are from the valence-band top, and states are counted down to −12 eV, or −17 for Ba 5p. A shell may have gaps between its marks, so its centre is a mean and needn't be a level. Weight in a distant band can pull a mark far out, and the centre too.", "In reality the 5f states of Cm are much changed by spin–orbit coupling and by correlation, which are left out, so their figures are only a rough guide.", "The shares of the highest filled and the lowest empty state are means over any states that are degenerate with them. Those within 0.3 eV can differ, since a flatter band nearby can outweigh that state.", "The rest of the states lies in shells that aren't named, such as most elements' outer s, or in no orbital, as between the atoms. Most metals' empty p shells aren't projected on, so their neighbours' counts and shares take in part of that weight.", "The empty d shell of Ba is projected on for the shares, and not for the counts.", "The d shells of Ba and Cm are wide enough to take in part of the neighbours' states, so their weight in the filled states can be too high.", "These states are calculated without spin–orbit coupling, which would split Ba 5p.", "The remaining notes are on the crystal's structure and ground state.", "Nearly all the compounds of Cm from which the hull is built are copies of like elements' compounds, so a missing competing phase is likelier than usual.", "The gap of a halide in r²SCAN is typically 25 to 35% too narrow, by our tests.", "With spin–orbit coupling a gap in r²SCAN is usually too narrow, so it needn't be nearer the real one than the gap without.", "r²SCAN can choose the wrong magnetic order, or give one to a crystal that really has none."], "structure": {"cell": {"a": 4.49, "b": 16.518, "c": 6.007, "beta": 92.72}, "sites": [["Ba", "4e", 0, 0.1753, 0.25], ["Cm", "4e", 0, 0.4245, 0.25], ["F", "4e", 0, 0.8766, 0.25], ["F", "8f", 0.0097, 0.3125, 0.0039], ["F", "8f", 0.2325, 0.4627, 0.5982]], "relaxed_in": "r²SCAN", "starting_structure": "a guess, made by putting other elements into another crystal's structure, with its cell estimated from like compounds, by learned potentials and a fit to DFT's volumes"}, "values": {"filled_shells": {"Ba 5p": {"electrons_per_atom": 5.9, "centre_eV": -10.48, "lower_mark_eV": -10.6, "upper_mark_eV": -9.2}, "Cm 6d": {"electrons_per_atom": 0.9, "centre_eV": -4.08, "lower_mark_eV": -4.9, "upper_mark_eV": -3.2}, "Cm 5f": {"electrons_per_atom": 7.1, "centre_eV": -0.28, "lower_mark_eV": -1.7, "upper_mark_eV": -0.1}, "F 2p": {"electrons_per_atom": 5.6, "centre_eV": -3.32, "lower_mark_eV": -4.4, "upper_mark_eV": -2.5}}, "shares_within_0.3_eV_of_the_valence_band_top_percent": {"Cm 5f": 90, "F 2p": 8}, "shares_within_0.3_eV_of_the_conduction_band_bottom_percent": {"Cm 5f": 97, "F 2p": 1, "Cm 6d": 1, "the rest": 1}, "shares_of_the_highest_filled_state_percent": {"Cm 5f": 85, "F 2p": 14, "Cm 6d": 1, "the rest": 1}, "shares_of_the_lowest_empty_state_percent": {"Cm 5f": 95, "F 2p": 1, "Ba 5d": 1, "the rest": 1}}, "ground_state": {"method": "r²SCAN", "program": "our DFT code", "energy_above_hull_meV_per_atom": 20, "magnetic_order": "antiferromagnetic"}, "notes_on_the_results": {"notes": ["The highest energy at which Ba 5p holds most of the states is −10.31 eV, and the next band begins 5.50 eV above that."]}, "run_times": {"this_property": ["Our DFT code, r²SCAN single point with density of states, 2 runs (28 atoms, 36 k-points, 441-point k-mesh for the density of states, spin-polarised): 3.2 to 4.5 min each on 16 vCPUs (Intel Xeon).", "Of these, the runs added for the analysis of the shells (methods run: r²SCAN) used 71 vCPU-minutes.", "Of these, the runs added for the analysis of the band edges (methods run: r²SCAN) used 51 vCPU-minutes.", "A calculation may also rest on runs that weren't added for it."]}}